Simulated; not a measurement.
{"title": "N dissolved in TaC, between its sites and at its vacancies", "series": ["Light impurities in TaC, at C vacancies", "Light impurities in TaC, at Ta vacancies", "Light impurities in TaC, between the sites", "N in conducting carbides, at vacancies", "N in conducting carbides, between the sites"], "method": "Plane-wave PAW DFT in VASP 6.6.1, in a neutral periodic cell of the ideal crystal, of fixed size, with no spin–orbit coupling. The supercells have no spin, though PBEsol tested the guest's main structures for a moment. The learned potentials PET-OMat-S 1.0 and PET-MAD-S 1.6 proposed structures and shaped the optimiser's steps, and give none of the values. r²SCAN relaxed them with quicker settings: a coarse 2×2×2 k-mesh, a smearing of 0.2 eV, a cutoff of 400 eV, and softer PAW datasets, some with fewer semicore shells. Those also gave the guest's force constants, by central differences with the host held still. Its final energies are single points at 500 eV, with the recommended or harder datasets, on a 5×5×5 mesh in the coarse mesh's density (Harris's energy), extrapolated from a smearing of 0.1 eV to none. For those each structure was given any symmetry that it had within 0.1 Å, and stretched to those datasets' lattice, which was relaxed at 800 eV. r²SCAN+rVV10, PBEsol and RPBE gave single points at those structures on the coarse mesh, stretched to each one's own lattice (for r²SCAN+rVV10 only to first order, by the pressure), and take r²SCAN's correction for the mesh and its force constants. Each relaxed its own gases and elements.", "search": "Each potential relaxed the guest from starts all over the crystal and within 2.8 Å of each vacancy, and shook the lowest forms. Forms with a neighbour of another element in the vacancy, and the guest at that neighbour's site, were also sought. r²SCAN screened the unlike low ones by single points, and relaxed the likeliest. A lower form can be missed, and the guest meets no other defect or guest. Twenty random cases were searched again, harder and from another seed but with the same potentials. They gave no lower interstitial, and one trap that was 0.04 eV lower. ", "definitions": "A solution energy is that of putting one guest atom in the crystal, in the lowest form found, and is positive where that costs energy. It's static unless it has the zero-point energies, of the guest and the gas alone. At a vacancy the guest may take the empty site or lie beside it, and the removed atom joins its own pure element (diamond; body-centred cubic Ta), so those energies are lower in a crystal that is poor in that element, and the sites are not for one equilibrium. A binding energy is that gained when an interstitial guest meets a vacancy that is already there. A solubility is the guests per host atom in equilibrium with 1 bar of each named gas, for an ideal gas and guests that don't meet. Above about −2 it only says how far the guest's activity must fall for the solution to be dilute, and any compound that the guest forms with the host would cap it. Values at a temperature count the guest's own harmonic vibrations and its equivalent places, but not the host's vibrations, expansion, melting or changes of phase, which can be worth a decade or two. A relaxation volume is the defect's swelling of the crystal at a fixed shape: the rise in the cell's pressure times its volume, over the bulk modulus for an even scaling of the perfect crystal. A free crystal's can differ much where the crystal is anisotropic or its atoms shift under pressure, and a small one even in sign. The strain energy is roughly what the even swelling would release, and hasn't been taken off.", "known_errors": "We found no sound measurement for this sort of guest and host, so these values are unchecked. In tests, a still finer mesh moved solution and binding energies by up to 0.07 eV (6%) in eight cases, harder datasets at 600 eV by up to 0.04 eV (1%) in six, and a self-consistent density moved five solution energies by up to 0.03 eV (1%). Seventeen metals' vacancies were within 3% of a second program's. The fine mesh's own correction can be 0.6 eV (20 to 60%), so the other methods, which borrow it, aren't wholly independent. The cell's size wasn't tested. Relaxation volumes come from the coarse mesh, and were up to 12% off for five interstitials, and probably about 20% for copper's vacancy, though one doubtful test gave 50%.", "host": {"name": "TaC", "structure": "rock salt", "space_group": "Fm-3m (225)", "r²SCAN lattice constants, Å": [4.467, 4.467, 4.467], "r²SCAN bulk modulus, under a uniform stretch with no relaxation, GPa": 339, "supercell": "128 sites, about 13 Å or more from their images", "formation energy, eV per atom": {"r²SCAN": -0.72, "r²SCAN+rVV10": -0.72, "PBEsol": -0.67, "RPBE": -0.64}, "r²SCAN mean Bader charges, e": {"Ta": 1.94, "C": -1.94}}, "forms": {"as an interstitial": {"solution energy, eV": {"from N₂ gas": {"static": {"r²SCAN": 3.9, "r²SCAN+rVV10": 3.81, "PBEsol": 3.89, "RPBE": 4.27}, "with zero-point energies": {"r²SCAN": 3.96, "r²SCAN+rVV10": 3.87, "PBEsol": 3.95, "RPBE": 4.34}}, "from NH₃, leaving H₂": {"static": {"r²SCAN": 4.89, "r²SCAN+rVV10": 4.81, "PBEsol": 5.12, "RPBE": 5.09}, "with zero-point energies": {"r²SCAN": 4.51, "r²SCAN+rVV10": 4.43, "PBEsol": 4.75, "RPBE": 4.73}}}, "agreement": "r²SCAN, r²SCAN+rVV10, PBEsol and RPBE put the static solution energy from N₂ gas from 3.81 to 4.27 eV, a spread of 12% of r²SCAN's value.", "log₁₀ of the solubility in this form": {"under N₂": {"100 °C": {"r²SCAN": -57.2, "r²SCAN+rVV10": -56.1, "PBEsol": -57.1, "RPBE": -62.4}, "400 °C": {"r²SCAN": -33.6, "r²SCAN+rVV10": -33.0, "PBEsol": -33.6, "RPBE": -36.5}, "800 °C": {"r²SCAN": -22.6, "r²SCAN+rVV10": -22.2, "PBEsol": -22.6, "RPBE": -24.4}}, "under NH₃ and H₂": {"100 °C": {"r²SCAN": -60.5, "r²SCAN+rVV10": -59.4, "PBEsol": -63.7, "RPBE": -63.4}, "400 °C": {"r²SCAN": -32.9, "r²SCAN+rVV10": -32.3, "PBEsol": -34.6, "RPBE": -34.5}, "800 °C": {"r²SCAN": -19.9, "r²SCAN+rVV10": -19.5, "PBEsol": -21.0, "RPBE": -20.9}}}, "r²SCAN's lowest form": {"form": "The guest lies 1.01 Å from the nearest site, which is one of C.", "guest's nearest atoms' distances, Å": {"C": [1.34]}, "guest's Bader charge, e": -1.52, "guest's Bader volume, Å³": 8.1, "quanta of the guest's vibrations, meV": [85, 85, 111], "relaxation volume, Å³": 10.5, "strain energy of the fixed cell, eV": 0.08, "atoms around the guest (x y z from it, Å)": "C -0.78 -0.78 -0.78; Ta -0.63 -0.63 1.81; Ta -0.63 1.81 -0.63; Ta 1.81 -0.63 -0.63; C -0.59 1.72 1.72; C 1.72 -0.59 1.72; C 1.72 1.72 -0.59; Ta 1.67 1.67 1.67; Ta -2.94 -0.63 -0.63; Ta -0.63 -2.94 -0.63; Ta -0.63 -0.63 -2.94; C 1.65 -2.82 -0.59; C -2.82 1.65 -0.59; C 1.65 -0.59 -2.82; C -0.59 1.65 -2.82; C -2.82 -0.59 1.65; C -0.59 -2.82 1.65"}}, "at the C vacancy": {"lone vacancy's formation energy, eV": {"r²SCAN": 0.55, "r²SCAN+rVV10": 0.61, "PBEsol": 0.39, "RPBE": 0.38}, "solution energy, with the making of the vacancy, eV": {"from N₂ gas": {"static": {"r²SCAN": -0.79, "r²SCAN+rVV10": -0.91, "PBEsol": -0.92, "RPBE": -0.24}, "with zero-point energies": {"r²SCAN": -0.78, "r²SCAN+rVV10": -0.91, "PBEsol": -0.92, "RPBE": -0.24}}, "from NH₃, leaving H₂": {"static": {"r²SCAN": 0.21, "r²SCAN+rVV10": 0.08, "PBEsol": 0.31, "RPBE": 0.58}, "with zero-point energies": {"r²SCAN": -0.23, "r²SCAN+rVV10": -0.36, "PBEsol": -0.12, "RPBE": 0.15}}}, "binding energy, eV": {"static": {"r²SCAN": 5.23, "r²SCAN+rVV10": 5.34, "PBEsol": 5.2, "RPBE": 4.89}, "with zero-point energies": {"r²SCAN": 5.29, "r²SCAN+rVV10": 5.4, "PBEsol": 5.26, "RPBE": 4.95}}, "agreement": "r²SCAN, r²SCAN+rVV10, PBEsol and RPBE put the static binding energy from 4.89 to 5.34 eV, a spread of 9% of r²SCAN's value.", "log₁₀ of the vacancies per host atom that would trap half of the guests": {"100 °C": {"r²SCAN": -71.1, "r²SCAN+rVV10": -72.5, "PBEsol": -70.7, "RPBE": -66.5}, "400 °C": {"r²SCAN": -39.4, "r²SCAN+rVV10": -40.2, "PBEsol": -39.1, "RPBE": -36.9}, "800 °C": {"r²SCAN": -24.7, "r²SCAN+rVV10": -25.2, "PBEsol": -24.6, "RPBE": -23.1}}, "in r²SCAN": {"form": "The guest is on a site of C, 0.0 Å from its centre.", "guest's nearest atoms' distances, Å": {"Ta": [2.3, 2.3, 2.3, 2.3, 2.3, 2.3]}, "guest's Bader charge, e": -1.78, "guest's Bader volume, Å³": 11.4, "quanta of the guest's vibrations, meV": [54, 54, 54], "relaxation volume, Å³": -0.6, "strain energy of the fixed cell, eV": 0.0, "atoms around the guest (x y z from it, Å)": "Ta -2.30 0.00 0.00; Ta 0.00 -2.30 0.00; Ta 0.00 0.00 2.30; Ta 0.00 0.00 -2.30; Ta 0.00 2.30 0.00; Ta 2.30 0.00 0.00; C 0.00 2.23 2.23; C 0.00 -2.23 -2.23; C 2.23 0.00 2.23; C 2.23 -2.23 0.00; C -2.23 0.00 -2.23; C -2.23 2.23 0.00; C 2.23 2.23 0.00; C 2.23 0.00 -2.23; C 0.00 2.23 -2.23; C -2.23 -2.23 0.00; C -2.23 0.00 2.23; C 0.00 -2.23 2.23"}}, "at the Ta vacancy": {"lone vacancy's formation energy, eV": {"r²SCAN": 3.35, "r²SCAN+rVV10": 3.57, "PBEsol": 4.13, "RPBE": 3.33}, "solution energy, with the making of the vacancy, eV": {"from N₂ gas": {"static": {"r²SCAN": 4.6, "r²SCAN+rVV10": 4.59, "PBEsol": 4.49, "RPBE": 4.75}, "with zero-point energies": {"r²SCAN": 4.61, "r²SCAN+rVV10": 4.6, "PBEsol": 4.5, "RPBE": 4.76}}, "from NH₃, leaving H₂": {"static": {"r²SCAN": 5.59, "r²SCAN+rVV10": 5.59, "PBEsol": 5.71, "RPBE": 5.57}, "with zero-point energies": {"r²SCAN": 5.16, "r²SCAN+rVV10": 5.15, "PBEsol": 5.29, "RPBE": 5.15}}}, "binding energy, eV": {"static": {"r²SCAN": 2.65, "r²SCAN+rVV10": 2.79, "PBEsol": 3.53, "RPBE": 2.85}, "with zero-point energies": {"r²SCAN": 2.7, "r²SCAN+rVV10": 2.84, "PBEsol": 3.58, "RPBE": 2.91}}, "agreement": "r²SCAN, r²SCAN+rVV10, PBEsol and RPBE put the static binding energy from 2.65 to 3.53 eV, a spread of 33% of r²SCAN's value.", "log₁₀ of the vacancies per host atom that would trap half of the guests": {"100 °C": {"r²SCAN": -37.5, "r²SCAN+rVV10": -39.4, "PBEsol": -49.3, "RPBE": -40.2}, "400 °C": {"r²SCAN": -21.3, "r²SCAN+rVV10": -22.4, "PBEsol": -27.9, "RPBE": -22.9}, "800 °C": {"r²SCAN": -13.9, "r²SCAN+rVV10": -14.5, "PBEsol": -18.0, "RPBE": -14.8}}, "in r²SCAN": {"form": "The guest is on a site of C, 0.14 Å from its centre. Site with no atom of its own within 0.7 Å: Ta (2.4 Å from the guest). An atom of C (3.0 Å from the guest) lies off the sites, or shares one.", "guest's nearest atoms' distances, Å": {"Ta": [2.18, 2.24, 2.24, 2.26, 2.26]}, "guest's Bader charge, e": -1.68, "guest's Bader volume, Å³": 11.7, "quanta of the guest's vibrations, meV": [57, 57, 59], "relaxation volume, Å³": -3.9, "strain energy of the fixed cell, eV": 0.01, "atoms around the guest (x y z from it, Å)": "Ta 2.18 0.00 0.00; Ta -0.20 -2.23 0.00; Ta -0.20 0.00 -2.23; Ta -0.16 0.01 2.25; Ta -0.16 2.25 0.01; C -2.38 1.85 0.03; C -2.38 0.03 1.85; C -2.93 0.57 0.57; C 2.09 -2.22 0.01; C 2.09 0.01 -2.22; C 2.09 0.01 2.24; C 2.09 2.24 0.01; C -0.13 -2.22 -2.22; C -0.14 2.23 -2.22; C -0.14 -2.22 2.23; C -0.13 2.24 2.24; C -2.36 0.00 -2.28; C -2.36 -2.28 0.00"}}}, "run_times": ["a perfect crystal, relaxed in r²SCAN in VASP, 4 runs (1 to 2 atoms): 60 to 200 s each on 32 vCPUs (AMD EPYC).", "a perfect crystal, relaxed in PBEsol in VASP, 3 runs (1 to 2 atoms): 45 to 65 s each on 32 vCPUs (AMD EPYC, Intel Xeon).", "a perfect crystal, relaxed in RPBE in VASP, 3 runs (1 to 2 atoms): 35 to 79 s each on 32 vCPUs (AMD EPYC, Intel Xeon).", "a perfect crystal, relaxed in r²SCAN+rVV10 in VASP, 3 runs (1 to 2 atoms): 43 to 73 s each on 32 vCPUs (AMD EPYC).", "a reference gas, relaxed in r²SCAN in VASP, with its vibrations, 3 runs (2 to 4 atoms): 197 to 542 s each on 16 vCPUs (AMD EPYC).", "a reference gas, relaxed in PBEsol in VASP, with its vibrations, 3 runs (2 to 4 atoms): 131 to 211 s each on 16 vCPUs (AMD EPYC).", "a reference gas, relaxed in RPBE in VASP, with its vibrations, 3 runs (2 to 4 atoms): 90 to 210 s each on 16 vCPUs (AMD EPYC).", "a reference gas, relaxed in r²SCAN+rVV10 in VASP, with its vibrations, 3 runs (2 to 4 atoms): 550 to 1,448 s each on 16 vCPUs (AMD EPYC).", "single points in r²SCAN and r²SCAN+rVV10 in VASP, with Bader charges by critic2, and r²SCAN's levels on the fine mesh, 7 runs (127 to 129 atoms): 2,503 to 7,286 s each on 32 vCPUs (AMD EPYC, Intel Xeon).", "a PBEsol single point in VASP, on the coarse mesh, 7 runs (127 to 129 atoms): 579 to 929 s each on 16 vCPUs (AMD EPYC).", "a RPBE single point in VASP, on the coarse mesh, 7 runs (127 to 129 atoms): 878 to 1,470 s each on 16 vCPUs (AMD EPYC, Intel Xeon).", "a search for forms and paths with the learned potential PET-OMat-S 1.0, which only proposes structures (129 atoms): 1,003 s on 8 vCPUs (AMD EPYC).", "a search for forms and paths with the learned potential PET-MAD-S 1.6, which only proposes structures (129 atoms): 2,655 s on 8 vCPUs (Intel Xeon).", "the choice of the next runs, with any further paths from the learned potential PET-OMat-S 1.0, 6 runs: 7 to 47 s each on 4 vCPUs (AMD EPYC).", "a r²SCAN single point in VASP, to screen a proposed structure, 57 runs (127 to 129 atoms): 545 to 1,363 s each on 16 vCPUs (AMD EPYC, Intel Xeon).", "a r²SCAN relaxation in VASP, with the guest's force constants, 7 runs (128 to 129 atoms): 1,379 to 3,358 s each on 32 vCPUs (AMD EPYC, Intel Xeon).", "a r²SCAN search for a saddle in VASP, with the guest's force constants and a descent to its ends, 2 runs (129 atoms): 3,016 to 3,762 s each on 32 vCPUs (AMD EPYC).", "PBEsol single points in VASP, with and without spin, 4 runs (128 to 129 atoms): 1,769 to 2,240 s each on 16 vCPUs (AMD EPYC, Intel Xeon).", "a search for single sites' forms with the learned potential PET-MAD-S 1.6, which only proposes structures, 2 runs (127 atoms): 612 to 637 s each on 4 vCPUs (AMD EPYC).", "a search for single sites' forms with the learned potential PET-OMat-S 1.0, which only proposes structures, 2 runs (127 atoms): 419 to 481 s each on 4 vCPUs (AMD EPYC).", "a r²SCAN relaxation in VASP, 2 runs (127 atoms): 1,530 to 2,041 s each on 32 vCPUs (AMD EPYC, Intel Xeon).", "a search for the guest's forms at a vacancy with the learned potential PET-OMat-S 1.0, which only proposes structures, 4 runs (128 atoms): 105 to 139 s each on 8 vCPUs (AMD EPYC, Intel Xeon).", "a search for the guest's forms at a vacancy with the learned potential PET-MAD-S 1.6, which only proposes structures, 2 runs (128 atoms): 133 to 262 s each on 8 vCPUs (AMD EPYC, Intel Xeon)."]}